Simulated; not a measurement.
{"formula": "CsEu(BH4)3", "space_group": "P2_12_12", "property": "relaxed structure and formation energy", "method": {"name": "r²SCAN", "program": "dft", "known_error": "On compounds other than oxides and halides in our tests, it missed measured formation enthalpies by 0.06 eV per atom and volumes by 1.6% on average. Its competing phases and elements may have used any of our builds. Put on one zero, their energies agreed within 0.13 meV per atom in nine of ten, but about one magnetic run in fifty ended in another state."}, "notes": ["The hull is built from a list of measured and predicted phases of these elements, in the same method. Most of those were relaxed by a learned potential and then loosely by DFT, which in a few left the potential's cell as it was.", "The formation energy leaves out zero-point energy, which matters with so much hydrogen.", "A label such as B1 counts that element's sites, in the structure's order.", "r²SCAN can make the volume of a compound of divalent Eu 5% too small.", "r²SCAN can choose the wrong magnetic order, or give one to a crystal that really has none."], "caution": "Some of these results are doubtful; see the notes after them.", "values": {"formation_energy_eV_per_atom": -0.447, "energy_above_hull_meV_per_atom": 0, "cohesive_energy_eV_per_atom": 3.36, "band_gap_eV": 1.35, "gap_is_direct": true, "least_direct_gap_eV": 1.35, "density_g_per_cm3": 2.85, "volume_Å3_per_atom": 11.27, "magnetic_order": "ferromagnetic", "kind_of_order_is_decided_in_this_method": false, "net_moment_μB_per_formula_unit": 7.0, "dimensions_of_bonding": 3, "is_polar": false, "nearest_neighbours_Å": {"B–H": 1.21, "Eu–H": 2.49, "Cs–H": 3.02}, "neighbours": {"Cs": "16 H at 3.02 to 3.54 Å", "Eu": "12 H at 2.49 to 2.61 Å", "B1 and B2": "4 H at 1.21 to 1.23 Å", "H1 and H6": "1 B at 1.22 Å, 1 Eu at 2.52 to 2.53 Å and 2 Cs at 3.29 to 3.54 Å", "H2, H3, H4 and H5": "1 B at 1.21 to 1.23 Å, 1 Eu at 2.49 to 2.61 Å and 1 Cs at 3.02 to 3.30 Å"}, "shortest_distances_of_other_pairs_Å": {"Eu–B": 2.88, "Cs–B": 3.6}, "lowest_mixture_of_other_formulas": [{"formula": "Eu(BH4)2", "space_group": "C2/c", "share_of_atoms": 0.647, "formation_energy_eV_per_atom": -0.409, "structure_is_by_analogy": true}, {"formula": "CsBH4", "space_group": "P4_2/nmc", "share_of_atoms": 0.353, "formation_energy_eV_per_atom": -0.461, "structure_is_by_analogy": true}], "energy_above_that_mixture_meV_per_atom": -20}, "structure": {"cell": {"a": 7.811, "b": 8.139, "c": 6.028}, "sites": [["Cs", "2a", 0, 0, 0.0475], ["Eu", "2b", 0, 0.5, 0.4831], ["B", "2b", 0, 0.5, 0.9838], ["B", "4c", 0.19, 0.8121, 0.5653], ["H", "4c", 0.0741, 0.602, 0.0982], ["H", "4c", 0.1062, 0.4292, 0.8691], ["H", "4c", 0.0625, 0.7682, 0.6642], ["H", "4c", 0.1839, 0.2777, 0.323], ["H", "4c", 0.2019, 0.745, 0.3845], ["H", "4c", 0.1799, 0.9608, 0.5391]], "relaxed_in": "r²SCAN", "before_relaxation": {"source": "a guess, made by putting other elements into another crystal's structure, and relaxing or resizing it with learned potentials", "space_group": "P2_12_12", "cell": {"a": 8.12, "b": 8.186, "c": 6.005}, "sites": [["Cs", "2a", 0, 0, 0.0347], ["Eu", "2b", 0, 0.5, 0.4992], ["B", "2b", 0, 0.5, 0.9976], ["B", "4c", 0.2186, 0.7911, 0.5695], ["H", "4c", 0.0752, 0.5983, 0.1124], ["H", "4c", 0.1005, 0.4255, 0.8829], ["H", "4c", 0.122, 0.7334, 0.7035], ["H", "4c", 0.142, 0.2492, 0.3777], ["H", "4c", 0.1914, 0.7438, 0.3803], ["H", "4c", 0.2041, 0.9401, 0.5757]]}}, "notes_on_the_results": {"notes": ["DFT reaches this structure both by itself and after a learned potential has taken the relaxation's first steps. No distortion of lower symmetry was looked for, except any that an order of spins or orbitals brings, so the crystal may be unstable against one.", "Through its 12 H, Eu shares edges with 6 B. Through its 4 H, each B shares edges with 2 Eu. That count leaves out Cs.", "The formation energy is relative to bcc Cs, distorted bcc Eu (antiferromagnetic in r²SCAN), α-rhombohedral B and H₂ molecules.", "The magnetic order is undecided, since the lowest states are too close to rank with confidence.", "The gap depends on the order: in r²SCAN and on the same k-points, another state, with opposed spins and no net moment, has a gap that is 0.17 eV wider.", "The band gap is direct, at Γ. Both edges of the gap belong to the majority spin. The valence bands are as high at a point near k = (0.17, 0.01, 0.01), to within 0.01 eV. r²SCAN puts europium's filled 4f states too high, so the real gap may be much wider than r²SCAN's. Here k is in the reciprocal axes of the conventional cell."]}, "run_times": {"relaxation_and_ground_state": ["The learned potential PET-OMat, first guess at the structure, which DFT may not use (34 atoms): 14 s on 4 vCPUs (AMD EPYC).", "r²SCAN single point, 3 runs (34 atoms, 24 k-points, spin-polarised): from 27 s (light settings) to 41 s on 4 vCPUs (Intel Xeon), summing to 1.8 min.", "r²SCAN single point, 14 runs (spin-polarised): from 8 s (34 atoms, 32 k-points, light settings) to 1.7 min (136 atoms, 32 k-points) on 16 vCPUs, summing to 5.9 min.", "r²SCAN relaxation, 2 runs (34 atoms, spin-polarised): 22 s (24 k-points, 8 steps) and 25 s (16 k-points, 7 steps) on 16 vCPUs.", "r²SCAN single point with band energies, 2 runs (34 atoms, 128 k-points, spin-polarised): 31 s (bands at 53 k-points) and 54 s (bands at 21 k-points) on 16 vCPUs.", "Together these used 2.3 vCPU-hours."]}}